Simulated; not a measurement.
{"property": "nucleation of a metal on a surface: a small cluster, flat against heaped", "metal": "Ti", "atoms": 6, "substrate": "monolayer MoTe₂", "series": ["Ti clusters on monolayer MoTe₂, by the number of atoms", "Clusters of 6 atoms on monolayer MoTe₂, by the metal", "Clusters of 6 Ti atoms, by the substrate"], "slab": "It's one free-standing layer. Its cell has 48 atoms.", "method": "Plane-wave PAW DFT, with a dipole correction, a 2×2 k-mesh and 0.03 eV of Gaussian smearing, from which the energies are extrapolated to none. r²SCAN+rVV10 (cutoff 450 eV) chose the structures. PBEsol (420 eV) and rev-vdW-DF2 (420 eV) relaxed those again wherever they give a value, with no wider search. Each of these has its own lattice constant. HSE06+D3(BJ) (420 eV) gives single points on r²SCAN+rVV10's structures. In the DFT code each final energy had a search for lower electronic states with collinear spins, which doesn't try every magnetic order. There is no spin–orbit, zero-point or thermal term, and no vibrations were calculated. The free atom is in each method's lowest state, which needn't be the real atom's.", "search": "The learned potentials PET-MAD-S v1.6.0 and PET-OMat-S v1.0.0 (with D3) and a third one relaxed 510 random, grown and altered starts, and any that split or came within 4.3 Å of its periodic image was dropped. r²SCAN+rVV10 at 450 eV on a 1×1 k-mesh shifted off Γ began to relax 23 of their low structures, and went on with 8, of which 3 had the full settings. A potential also chose some of the relaxations' steps, but every structure here ends on DFT's own forces (at most 0.06 eV/Å, or 0.08 in the other relaxed methods).", "definitions": "A cluster is heaped if an atom sits on top of others, or stands over 1.2 Å above one and clearly further from the slab, so an upright one counts. Any other is called flat, and can be tilted, puckered or even three-dimensional. Either may be a saddle. One under which a bond of the slab has parted counts apart, as reacted. Reactions, alloying and defects weren't searched for. But for their difference, the energies are of the lower of flat and heaped, and a positive binding is a gain.", "known_errors": "This method missed our own marks against measurements. In r²SCAN+rVV10, dimers' binding on metals had a median error of 47% (0.09 eV; always guessing the measured median gives 34%), too strong in 6 of 14, with the right sign in 10 of 11 changes over 0.1 eV. Lone atoms' binding, nearly all on metals, had a median error of 26% (0.53 eV; always guessing the measured median gives 15%), too strong in 21 of 26, with the right sign in 48 of 62 changes over 0.1 eV. Whether the flat cluster of six is the lower gave the observed wetting in 50 of 59 pairs, and wrongly said 'wets' in 9 and 'does not wet' in 0, while guessing that metals alone are wetted gets 50. No nitride, silica or passivated face was among these. A search of twice the effort from another seed, on 25 random pairs of this sort, ended over 0.1 eV lower for 8 of 129 structures and as much higher for 1 (by at most 1.2 eV, or 11% of that one's binding against free atoms). It found 6 forms that the first hadn't, and missed 3. With a denser mesh (and a metal one layer thicker) or a wider sheet, the binding per atom of 12 clusters of four against free atoms moved by at most 0.09 eV (2%). Heaped less flat moved by at most 0.11 eV (10% of its mean size), but for one case whose new search missed the lowest heap, by 2.0 eV.", "doubts": ["Some of these results are doubtful; see the notes after them."], "note": "Its flat form's atoms differ in height by 1.2 Å, so that form isn't a level layer.", "energies_eV": {"heaped less flat, for the whole cluster (positive if flat is lower)": {"r²SCAN+rVV10": -1.66, "PBEsol": -1.42, "rev-vdW-DF2": -1.51, "HSE06+D3(BJ)": -1.31}, "binding per atom, against lone adatoms": {"r²SCAN+rVV10": 1.28, "HSE06+D3(BJ)": 1.05}, "binding of the last atom, against a lone adatom": {"r²SCAN+rVV10": 1.83}, "energy per atom over the bulk metal": {"r²SCAN+rVV10": 1.78, "PBEsol": 1.81, "rev-vdW-DF2": 1.78}, "binding per atom, against free atoms": {"r²SCAN+rVV10": 3.1, "PBEsol": 4.01, "rev-vdW-DF2": 3.6, "HSE06+D3(BJ)": 3.03}, "binding against two clusters, of 4 and 2 atoms": {"r²SCAN+rVV10": 2.97, "PBEsol": 3.55, "rev-vdW-DF2": 3.47, "HSE06+D3(BJ)": 2.28}, "binding against two clusters, of 3 and 3 atoms": {"r²SCAN+rVV10": 2.73, "PBEsol": 1.94, "rev-vdW-DF2": 2.2}}, "agreement_on_the_sign": {"heaped less flat, for the whole cluster (positive if flat is lower)": "all 4 methods agree", "binding per atom, against lone adatoms": "all 4 methods agree"}, "structures_in_r²SCAN+rVV10": {"surface_cell_ang": [[14.16, 0.0], [7.08, 12.26]], "flat": {"shape": "three-dimensional", "raised_atoms": 0, "distances_between_neighbours_ang": [2.49, 2.6, 2.62, 2.68, 2.76, 2.79, 2.82, 2.86, 3.49], "each_atom's_nearest_in_the_slab_ang": ["Te 2.61, Te 2.65, Te 2.87", "Te 2.72", "Te 2.89, Te 3.13", "Te 2.64, Te 2.67, Te 3.03", "Te 2.67, Te 2.76, Te 2.78", "Te 2.63, Te 2.65, Te 2.98"], "heights_over_the_clean_slab's_highest_atom_but_H_ang": [1.64, 2.84, 2.44, 1.76, 1.71, 1.71], "largest_move_of_a_slab_atom_but_H_ang": 0.24, "bader_charge_e": 3.19, "atoms'_Hirshfeld_moments_muB": [-0.1, -1.1, 1.7, -1.4, 1.5, 1.5], "moment_of_the_cell_muB": 2.0, "highest_filled_and_lowest_empty_level_on_the_mesh_from_the_vacuum_eV": [-3.54, -3.26], "binding_within_the_cluster_lifted_off_and_frozen_eV": 9.63, "binding_of_that_frozen_cluster_to_the_slab_eV": 7.3, "distance_to_its_periodic_image_ang": 7.4, "atoms_from_its_middle_ang": ["Ti 0.10 -0.75 -0.38", "Ti 2.10 0.39 0.82", "Ti -0.30 1.71 0.42", "Ti -2.68 -0.74 -0.26", "Ti 2.12 2.61 -0.30", "Ti -1.34 -3.22 -0.31"], "nearest_slab_atoms_ang": ["Te -1.33 0.65 -2.05", "Te -3.30 -2.69 -1.99", "Te 0.57 -2.72 -2.08", "Te 0.31 3.61 -1.99", "Te 2.27 0.35 -1.90", "Te 4.05 3.59 -2.05", "Te -1.35 -5.67 -2.00", "Te -4.87 0.44 -1.99"]}, "heaped": {"shape": "three-dimensional", "raised_atoms": 1, "distances_between_neighbours_ang": [2.47, 2.51, 2.57, 2.58, 2.59, 2.61, 2.68, 2.78, 2.94, 2.94, 3.0, 3.01], "each_atom's_nearest_in_the_slab_ang": ["Te 2.87, Te 2.99", "Te 4.06", "Te 2.70, Te 2.87, Te 2.93", "Te 2.65, Te 2.77, Te 2.81", "Te 2.69, Te 2.87, Te 2.88", "Te 2.91, Te 2.95"], "heights_over_the_clean_slab's_highest_atom_but_H_ang": [2.44, 3.69, 1.78, 1.64, 1.78, 2.27], "largest_move_of_a_slab_atom_but_H_ang": 0.37, "atoms'_Hirshfeld_moments_muB": [-1.8, 1.5, -0.1, 0.2, 0.9, 1.9], "moment_of_the_cell_muB": 4.0, "highest_filled_and_lowest_empty_level_on_the_mesh_from_the_vacuum_eV": [-3.42, -3.22], "binding_within_the_cluster_lifted_off_and_frozen_eV": 12.52, "binding_of_that_frozen_cluster_to_the_slab_eV": 6.07, "distance_to_its_periodic_image_ang": 9.2, "atoms_from_its_middle_ang": ["Ti 2.48 0.72 0.18", "Ti -0.08 -0.22 1.42", "Ti 1.38 -1.39 -0.49", "Ti 0.05 1.23 -0.63", "Ti -1.40 -1.33 -0.49", "Ti -2.44 0.99 0.01"], "nearest_slab_atoms_ang": ["Te 0.00 -0.50 -2.63", "Te 1.96 2.63 -2.07", "Te -1.73 2.54 -2.36", "Te 1.82 -3.62 -2.24", "Te -1.69 -3.69 -2.10", "Te 3.59 -0.49 -2.18", "Te -3.44 -0.48 -2.34"]}}, "states_in_HSE06+D3(BJ)": {"flat": {"moment_of_the_cell_muB": 2.0, "highest_filled_and_lowest_empty_level_on_the_mesh_from_the_vacuum_eV": [-3.45, -3.06]}, "heaped": {"moment_of_the_cell_muB": 4.0, "highest_filled_and_lowest_empty_level_on_the_mesh_from_the_vacuum_eV": [-3.35, -3.06]}, "clean slab": {"band_edges_from_the_vacuum_on_a_3x3_mesh_through_Gamma_eV": [-5.21, -3.7]}, "D3's_part_of_heaped_less_flat_which_can_jump_with_coordination_eV": 0.19}, "lone_adatom": {"binding_against_the_free_atom_eV": {"r²SCAN+rVV10": 1.82, "HSE06+D3(BJ)": 1.98}, "in_r²SCAN+rVV10": {"each_atom's_nearest_in_the_slab_ang": ["Te 2.70, Te 2.70, Te 2.75"], "heights_over_the_clean_slab's_highest_atom_but_H_ang": [1.69], "largest_move_of_a_slab_atom_but_H_ang": 0.13, "bader_charge_e": 0.88, "atoms'_Hirshfeld_moments_muB": [2.4], "moment_of_the_cell_muB": 4.0, "highest_filled_and_lowest_empty_level_on_the_mesh_from_the_vacuum_eV": [-3.72, -3.44]}}, "free_atom's_unpaired_electrons": {"r²SCAN+rVV10": 4.0, "PBEsol": 4.0, "rev-vdW-DF2": 3.5, "HSE06+D3(BJ)": 2.0}, "bulk_metal_cohesive_energy_eV": {"r²SCAN+rVV10": 4.87, "PBEsol": 5.82, "rev-vdW-DF2": 5.38}, "clean_slab_in_r²SCAN+rVV10": {"band_edges_from_the_vacuum_on_a_3x3_mesh_through_Gamma_eV": [-5.07, -3.9]}, "other_runs": "Those of the lone adatom, the clean slab and the other references are in this pair's record of two atoms, and each smaller cluster's in its own.", "notes_on_the_results": {"doubts": ["With 4 Ti a reacted structure lies lower in r²SCAN+rVV10, so the intact ones that the energies use are only metastable.", "The program questioned the state or energy of the flat cluster of 5 in PBEsol (reoriented_spins), the flat cluster in HSE06+D3(BJ) (unfinished_search) and the heaped cluster in HSE06+D3(BJ) (unconfirmed_state)."]}, "run_times": ["relaxations with a learned potential, and not DFT, 5 runs (54 atoms): 1 to 28 s each on one shared H100.", "search for a cluster's structures on the learned potential PET-MAD-S v1.6.0 (54 atoms): 167 s on 8 vCPUs (Intel Xeon).", "search for a cluster's structures on the learned potential PET-OMat-S v1.0.0 (54 atoms): 135 s on 8 vCPUs (Intel Xeon).", "r²SCAN+rVV10 points of a first look at a cluster, in the DFT code, 11 runs (54 atoms): 189 to 1,009 s each on 8 vCPUs (AMD EPYC, AMD EPYC 9755, Intel Xeon).", "r²SCAN+rVV10 points of a first look at a cluster (first steps chosen on PET-MAD-S v1.6.0, corrected to them), in the DFT code, 6 runs (54 atoms): 260 to 904 s each on 8 vCPUs (AMD EPYC, AMD EPYC 9755, Intel Xeon).", "r²SCAN+rVV10 points of a first look at a cluster (first steps chosen on PET-OMat-S v1.0.0, corrected to them), in the DFT code, 6 runs (54 atoms): 191 to 530 s each on 8 vCPUs (AMD EPYC, AMD EPYC 9755, Intel Xeon).", "r²SCAN+rVV10 points that relax a cluster, in the DFT code, 3 runs (54 atoms): 324 to 641 s each on 8 vCPUs (AMD EPYC, AMD EPYC 9755).", "r²SCAN+rVV10 points that relax a cluster (first steps chosen on PET-MAD-S v1.6.0, corrected to them), in the DFT code, 3 runs (54 atoms): 526 to 1,572 s each on 8 vCPUs (AMD EPYC 9755).", "r²SCAN+rVV10 points that relax a cluster (first steps chosen on PET-OMat-S v1.0.0, corrected to them), in the DFT code, 2 runs (54 atoms): 339 to 1,527 s each on 8 vCPUs (AMD EPYC 9755, Intel Xeon).", "r²SCAN+rVV10 points that relax a cluster, with the search for lower states, in the DFT code, 2 runs (54 atoms): 1,811 to 1,922 s each on 16 vCPUs (AMD EPYC, Intel Xeon).", "r²SCAN+rVV10 points that relax a cluster, with the search for lower states (first steps chosen on PET-OMat-S v1.0.0, corrected to them), in the DFT code (54 atoms): 9,146 s on 16 vCPUs (Intel Xeon).", "PBEsol points that relax a cluster, with the search for lower states, in the DFT code (54 atoms): 402 s on 16 vCPUs (AMD EPYC).", "rev-vdW-DF2 points that relax a cluster, with the search for lower states, in the DFT code (54 atoms): 1,393 s on 16 vCPUs (Intel Xeon).", "HSE06+D3(BJ) single point of a cluster on its slab, with the search for lower states, in the DFT code, 2 runs (54 atoms): 253 to 477 s each on one H100.", "r²SCAN+rVV10 single points of a cluster lifted off its slab, with the search for lower states, in the DFT code, 2 runs (6 atoms): 640 to 1,629 s each on 8 vCPUs (AMD EPYC 9755, Intel Xeon).", "PBEsol points that relax a cluster, with the search for lower states (first steps chosen on PET-OMat-S v1.0.0, corrected to them), in the DFT code (54 atoms): 544 s on 16 vCPUs (AMD EPYC).", "rev-vdW-DF2 points that relax a cluster, with the search for lower states (first steps chosen on PET-OMat-S v1.0.0, corrected to them), in the DFT code (54 atoms): 593 s on 16 vCPUs (AMD EPYC)."]}